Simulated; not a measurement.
{"formula": "CuCoZrS4", "space_group": "Imma", "property": "Seebeck coefficient against doping and temperature", "of": {"carriers": "electrons"}, "method": {"name": "Boltzmann equation at a constant relaxation time, on HSE06's bands with spin–orbit coupling", "program": "The DFT code and BoltzTraP2 26.3.1", "known_error": "In our tests on 16 doped crystals with gaps under 1 eV in r²SCAN, it missed 66 measured coefficients by 20 μV/K in the median, and nine in ten by under 70. Our tests had bands that were fitted to HSE06's levels at fewer k-points."}, "notes": ["Each mass is that of one parabolic band with as many electrons and the same conductivity or Seebeck coefficient. Those are of the electrons alone, and count the undoped crystal's own among them.", "The values without an axis are for grains of all orientations side by side.", "While one sign of carrier conducts, the coefficient depends on how the relaxation time changes with energy, and not on its length. The second set of values has scattering in proportion to the density of states, which in doped crystals missed measurements by more, nearly always falling short, and sometimes had the wrong sign.", "Doping only moves the Fermi level in the static crystal's bands, which is crude at 10²¹ per cm³. Phonon drag and polarons are left out, and whether the crystal can be so doped or so heated isn't calculated.", "The remaining notes are on the crystal's structure and ground state.", "r²SCAN puts Cu's and Ag's filled d levels too high, so such a compound's gap is typically 0.6 to 1.1 eV too narrow, and can close."], "caution": "Some of these results are doubtful; see the notes after them.", "values": {"net_doping_per_cm3": [1e+18, 1e+19, 1e+20, 1e+21], "seebeck_coefficient_microvolt_per_K": {"300 K": [-382, -203, -111, -55], "600 K": [-551, -360, -205, -100], "900 K": [-448, -458, -280, -135]}, "seebeck_coefficient_with_scattering_by_density_of_states_microvolt_per_K": {"300 K": [-307, -124, -7, -5], "600 K": [-418, -224, -65, -2], "900 K": [-430, -309, -130, -17]}, "seebeck_coefficient_by_axis_microvolt_per_K": {"a": {"300 K": [-396, -219, -125, -47], "600 K": [-568, -376, -212, -90], "900 K": [-474, -462, -280, -127]}, "b": {"300 K": [-376, -196, -98, -49], "600 K": [-532, -341, -188, -91], "900 K": [-482, -440, -263, -127]}, "c": {"300 K": [-353, -169, -82, -99], "600 K": [-555, -370, -258, -155], "900 K": [-239, -511, -346, -184]}}, "conductivity_over_relaxation_time_1e18_per_ohm_m_s": {"300 K": [0.082, 0.79, 6.3, 41], "600 K": [0.063, 0.61, 5.4, 37], "900 K": [0.066, 0.46, 4.2, 31]}, "conductivity_over_relaxation_time_by_axis_1e18_per_ohm_m_s": {"a": {"300 K": [0.099, 0.98, 9.6, 62], "600 K": [0.088, 0.87, 8.2, 55], "900 K": [0.096, 0.68, 6.4, 46]}, "b": {"300 K": [0.12, 1.2, 8.4, 44], "600 K": [0.084, 0.82, 6.8, 39], "900 K": [0.078, 0.56, 5.1, 33]}, "c": {"300 K": [0.025, 0.22, 1.1, 16], "600 K": [0.015, 0.15, 1.2, 15], "900 K": [0.024, 0.14, 1.3, 13]}}, "undoped_seebeck_coefficient_microvolt_per_K": {"600 K": -215, "900 K": -86}, "undoped_seebeck_coefficient_with_scattering_by_density_of_states_microvolt_per_K": {"600 K": -580, "900 K": -316}, "undoped_seebeck_coefficient_by_axis_microvolt_per_K": {"a": {"600 K": -238, "900 K": -140}, "b": {"600 K": -415, "900 K": -191}, "c": {"600 K": 352, "900 K": 269}}, "undoped_conductivity_over_relaxation_time_1e18_per_ohm_m_s": {"600 K": 0.0013, "900 K": 0.045}, "undoped_conductivity_over_relaxation_time_by_axis_1e18_per_ohm_m_s": {"a": {"600 K": 0.0019, "900 K": 0.063}, "b": {"600 K": 0.0015, "900 K": 0.048}, "c": {"600 K": 0.00061, "900 K": 0.024}}, "undoped_carriers_of_each_sign_per_cm3": {"600 K": 1.3e+16, "900 K": 5.6e+17}, "fermi_level_above_the_conduction_band_bottom_eV": {"300 K": [-0.04, 0.03, 0.14, 0.31], "600 K": [-0.17, -0.05, 0.09, 0.29], "900 K": [-0.33, -0.17, 0.02, 0.25]}, "conductivity_mass_in_electron_masses": {"300 K": [0.34, 0.36, 0.45, 0.69], "600 K": [0.45, 0.46, 0.52, 0.77], "900 K": [0.61, 0.62, 0.66, 0.91]}, "seebeck_mass_in_electron_masses": {"300 K": [0.42, 0.46, 0.88, 1.8], "600 K": [0.78, 0.82, 1.1, 1.8], "900 K": [1.2, 1.2, 1.3, 1.8]}, "highest_power_factor_over_relaxation_time_1e10_W_per_m_K2_s": {"300 K": 12, "600 K": 37, "900 K": 57}, "doping_at_that_power_factor_per_cm3": {"300 K": 8e+20, "600 K": 8e+20, "900 K": 9e+20}, "seebeck_coefficient_at_that_power_factor_microvolt_per_K": {"300 K": -60, "600 K": -109, "900 K": -144}, "with_a_coefficient_of_at_least_100_microvolt_per_K": {"highest_power_factor_over_relaxation_time_1e10_W_per_m_K2_s": {"300 K": 8.8}, "doping_at_that_power_factor_per_cm3": {"300 K": 1e+20}, "seebeck_coefficient_at_that_power_factor_microvolt_per_K": {"300 K": -100}}, "gap_of_these_bands_eV": 0.85}, "structure": {"cell": {"a": 7.125, "b": 7.084, "c": 9.916}, "sites": [["Cu", "4e", 0, 0.25, 0.6193], ["Co", "4a", 0, 0, 0], ["Zr", "4c", 0.25, 0.25, 0.25], ["S", "8h", 0, -0.0029, 0.2359], ["S", "8i", 0.2181, 0.25, 0.9937]], "relaxed_in": "r²SCAN", "starting_structure": "a guess, made by putting other elements into a structure that a learned potential had relaxed, and scaling its cell"}, "ground_state": {"method": "r²SCAN", "program": "dft", "energy_above_hull_meV_per_atom": 71, "magnetic_order": "none"}, "notes_on_the_results": {"notes": ["HSE06's levels were calculated at every k-point. A rough fit to them, from r²SCAN's bands, served only to choose the first of those k-points.", "The bands have a gap of 0.85 eV, against a gap of 0.31 eV in r²SCAN with spin–orbit coupling. HSE06 was made self-consistent on a thin k-mesh, which can widen a narrow gap by about 0.05 eV.", "Within 0.3 eV of their bottom, the conduction bands have minima at Γ (one valley), at the zone-boundary point k = (0, 0, 1) (one valley, 0.13 eV higher), at a point near k = (0.43, 0.53, 0.01) (3 valleys, 0.22 eV higher) and at the zone-boundary point k = (0.5, 0.5, 0) (2 valleys, 0.24 eV higher). Here k is in the reciprocal axes of the conventional cell. Valleys with a barrier of under 15 meV between them count as one. Where two bands cross, the interpolation can make the crossing look like a valley.", "The sums count the calculated bands' states within 1.2 eV of the band edges, with BoltzTraP2's limit on the Fermi function's argument (fd._FD_XMAX) set to 60. For the second set, our script finds the mean squared velocity at each energy in bins of 0.005 meV, on up to eight randomly shifted k-meshes.", "BoltzTraP2 interpolated the bands from 194 k-points that symmetry leaves distinct, and misses further points near the edges by about 2 meV. As a check, the sums were repeated with those further points in the interpolation, with other random shifts. That changes the given tables of Seebeck coefficients and conductivities by 2% or less, with a coefficient's size taken as at least 86 μV/K and at most 500.", "The undoped crystal's own electrons and holes change the coefficient by 10 μV/K or more up to 10¹⁸ per cm³ at 900 K, and the second set's often at heavier doping and lower temperature too. Those values hang on the gap, and on giving electrons and holes the same relaxation time.", "The undoped values hang on the gap, and the coefficient above all on the assumption that electrons and holes have the same relaxation time. At 600 K they hold only for a perfect crystal, since a real one's defects can outnumber so few carriers. At 300 K so few carriers cross the gap that they aren't given.", "The highest power factor is sought among the dopings of 10¹⁷ to 10²¹ per cm³ that give the coefficient the carriers' own sign, and leave the Fermi level within 0.5 eV of the gap. At 300 K its coefficient is under 100 μV/K in size, so the carriers' own conduction of heat would leave a poor thermoelectric."]}, "run_times": {"this_property": ["r²SCAN+SOC single point with band energies, 9 runs (14 atoms, 4×4×4 k-mesh): from 23 s (bands at 78 k-points) to 55 s (bands at 76 k-points) on 16 vCPUs, summing to 5.1 min.", "Gaussian-process model of a hybrid's correction to the bands, 5 runs: 2 to 5 s each on 4 vCPUs (Intel Xeon), summing to 14 s.", "HSE06+SOC single point with band energies, 4 runs (14 atoms, 16 k-points, light settings): from 2.6 min (bands at 12 k-points) to 3.6 min (bands at 18 k-points) on 16 vCPUs (Intel Xeon), summing to 12 min.", "HSE06+SOC single point with band energies, 4 runs (14 atoms, 16 k-points, light settings): from 11 min (bands at 16 k-points) to 26 min (bands at 81 k-points) on 16 vCPUs (Intel Xeon), summing to 81 min.", "BoltzTraP2, band interpolation and Boltzmann transport, 2 runs (14 atoms, 9 bands): 10 s (226 irreducible k-points) and 19 s (194 irreducible k-points) on 4 vCPUs.", "BoltzTraP2, band interpolation and search for valleys (14 atoms, 9 bands, 194 irreducible k-points): 3 s on 4 vCPUs (Intel Xeon).", "Together these used 26 vCPU-hours."]}}